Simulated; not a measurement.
{"material": "Fm-3m Ca(110) on Pna2₁ CdP₂(100)", "family": "metals on semiconductors and insulators", "design": {"substrate": "CdP2", "film": "Ca", "fit": 1}, "method": "One abrupt interface between two stoichiometric slabs in vacuum, at 0 K, with the film strained to the substrate. Indices are on the axes of each space group's standard setting. Each crystal was relaxed beforehand in r²SCAN+rVV10 in VASP. The learned potential PET-MAD ranked its faces and endings, and with D3 chose the arrangement, and but for magnetic metals and some other magnets set the film's thinning and inner displacements and each slab's far face, which DFT holds as they are. r²SCAN+rVV10 in our DFT code (PAW, 480 eV, dipole correction) relaxed up to 6 Å on each side of the interface, and the same atoms of each slab alone, for up to three pairs of endings. The values are those of the pair with the highest work of separation less the cost of its two cuts, which is the potential's less what the bare slabs gain in DFT. Band edges are those of the unstrained bulk crystals in HSE06, plus any spin–orbit shift from r²SCAN in VASP, lined up by the atoms' potentials in each slab's middle, and followed to the interface along any field there.", "check_against_measurements": {"summary": "The barriers were compared with published measurements on 249 pairs, whatever face was measured and with a pair's two barriers related by its measured gap, and were 0.45 eV off for electrons and 0.53 for holes (root mean square), with the largest misses on wide gaps. Their differences between two substrates under one metal beat predicting none, though for electrons only narrowly without the gaps of over 5 eV, but those between two metals on one substrate didn't: they were 0.44 eV off against 0.38, though 70% of those measured at 0.2 eV or more had the right sign. The works were compared with those of 62 pairs, mostly from liquid drops on ceramics or glass and then raised by 28% (the median by which the solid metals' calculated surface energies exceed their liquids' measured surface tensions), and were 0.76 J/m² too high on average, most of all on nitrides, SiC and diamond, and their differences were worse than predicting none (1.04 against 0.54 J/m²). The dipole is unchecked. Where two metals' barriers were calculated to differ by 0.65 eV or more, the measured difference was typically a third of that, so a ranking of metals is the calculation's, and may not hold in real contacts. The 25 electron barriers that were calculated at 0.6 eV or less, with 1.5 eV or more for holes, were 0.5 eV too low on average. About a fifth of the library was added after this comparison: most of its magnets, ordered alloys and semimetals, every crystal of over 24 atoms, and those with Pr, Nd or a noble gas. Eleven electron barriers with those metals, seven of them Cr's, were then 0.77 eV off, or 0.43 without Cr on BN, which was 2.2 eV too low. Three more were stopped unfinished.", "properties": {"electron barrier": {"bar": "missed, with an error in a change of substrate of 0.63 eV, against a bar of 0.40 and 1.31 for predicting no change", "least_change_taken_as_resolved": "0.65 eV"}, "hole barrier": {"bar": "missed, with an error in a change of substrate of 0.80 eV, against a bar of 0.40 and 1.71 for predicting no change", "least_change_taken_as_resolved": "0.8 eV"}}, "failed": {"a barrier's change between two metals on one substrate": "an error of 0.44 eV, against a bar of 0.40 and 0.38 for predicting no change", "work of separation": "an error in a change of 1.04 J/m², against a bar of 0.45 and 0.54 for predicting no change"}}, "known_limit": "Against measurements of liquid metals on crystals with a gap, this method's works of separation did worse than predicting no change. They are those of ideal, clean faces, and can be many times the measured ones, above all on diamond, SiC and nitrides.", "warnings": ["Nothing tests how far the two crystals would react in time, or whether this interface could be grown. Other faces, endings or oxygen contents can give very different values."], "caution": "Some of these results are doubtful; see the notes after them.", "substrate": {"formula": "CdP2", "space_group": "Pna2_1", "lattice_lengths_A": [9.919, 5.402, 5.17], "face": "(100)", "cells_in_the_ending": 1, "outer_planes_before_relaxing": "Cd, P at 0.3 Å, P₂ at 1.5 Å, P at 2.7 Å", "on_the_relaxed_bare_face": "each element's outermost atom lies at a depth of 0.0 Å for P and 0.3 Å for Cd", "hse06_gap_eV": 2.12, "r2scan_rvv10_gap_without_spin_orbit_coupling_eV": 1.6, "spin_orbit_coupling_included": true, "bare_ionisation_energy_eV": 5.06, "bare_electron_affinity_eV": 2.94}, "film": {"formula": "Ca", "space_group": "Fm-3m", "lattice_lengths_A": [5.555, 5.555, 5.555], "face": "(110)", "cells_in_the_ending": 1, "outer_planes_before_relaxing": "Ca, Ca at 2.0 Å", "note": "The lattice lengths are the unstrained crystal's, and the bare levels the strained film's.", "bare_work_function_eV": 2.95}, "fit": "4 cells of Ca(110) on 3 of CdP₂(100), with [001] along [010], in 83.8 Å² and 96 atoms; the film is strained by −1.3% and −2.8% in the plane and +1.4% along its normal", "values": {"electron_barrier_eV": 0.48, "hole_barrier_eV": 1.64, "work_of_separation_J_per_m2": 1.59, "shortest_distance_across_A": 2.76, "interface_dipole_eV": -0.48}, "standard_errors": {}, "definitions": {"electron_barrier_eV": "The substrate's conduction edge less the Fermi level.", "hole_barrier_eV": "The Fermi level less the substrate's valence edge.", "work_of_separation_J_per_m2": "The energy to part the interface into two relaxed slabs, with the film still strained.", "shortest_distance_across_A": "The shortest distance between an atom of the substrate and one of the film.", "interface_dipole_eV": "How far joining raises the film's levels against the substrate's, from where a common vacuum level puts them."}, "search": ["the learned potential PET-MAD, with D3's dispersion, relaxed 32 placings, and has a work of separation of 1.70 J/m² for this one", "CdP₂ ends, before relaxing and in one cell of its face, in Cd, P at 0.3 Å, P₂ at 1.5 Å, P at 2.7 Å"], "other_endings": [], "bonding": "shortest distance across 2.76 Å (Ca–P, the film's atom first); contacts within 1.17 times their covalent radii and 0.7 Å of both atoms' shortest: Ca–P 10.7 per nm² at 2.76–3.23 Å, Ca–Cd 13.1 per nm² at 2.95–3.49 Å", "structure": {"cell_A": [[0.0, 5.402, 0.0], [-15.51, 0.0, 0.0], [0.0, 0.0, 43.2]], "symbols": "Cd P P P P Cd Cd P P P P Cd Cd P P P P Cd Cd P P P P Cd Cd P P P P Cd Cd P P P P Cd Cd P P P P Cd Cd P P P P Cd Cd P P P P Cd Cd P P P P Cd Cd P P P P Cd Cd P P P P Cd Ca Ca Ca Ca Ca Ca Ca Ca Ca Ca Ca Ca Ca Ca Ca Ca Ca Ca Ca Ca Ca Ca Ca Ca", "substrate_atoms": 72, "positions_from_the_learned_potential_A": [[-7.55, 0.64, 7.42], [-5.82, 2.5, 7.14], [-6.93, 3.84, 8.43], [-9.63, 1.5, 8.58], [-8.55, 3.02, 9.69], [-10.33, 4.85, 10.03], [-7.75, 2.16, 11.92], [-5.96, 0.32, 12.26], [-6.98, 4.18, 13.38], [-9.57, 1.23, 13.51], [-8.55, 5.08, 14.63], [-10.34, 3.24, 14.96], [-7.75, 0.54, 16.88], [-5.96, 2.38, 17.22], [-6.98, 3.93, 18.34], [-9.57, 1.48, 18.47], [-8.55, 3.02, 19.59], [-10.34, 4.86, 19.92], [-7.76, 2.19, 21.82], [-6.03, 0.32, 22.13], [-7.05, 4.2, 23.27], [-9.59, 1.27, 23.42], [-8.53, 5.19, 24.58], [-10.31, 3.18, 25.09], [-2.38, 0.64, 7.42], [-0.65, 2.5, 7.14], [-1.76, 3.84, 8.43], [-4.46, 1.5, 8.58], [-3.38, 3.02, 9.69], [-5.16, 4.85, 10.03], [-2.58, 2.16, 11.92], [-0.79, 0.32, 12.26], [-1.81, 4.18, 13.38], [-4.4, 1.23, 13.51], [-3.38, 5.08, 14.63], [-5.17, 3.24, 14.96], [-2.58, 0.54, 16.88], [-0.79, 2.38, 17.22], [-1.81, 3.93, 18.34], [-4.4, 1.48, 18.47], [-3.38, 3.02, 19.59], [-5.17, 4.86, 19.92], [-2.59, 2.17, 21.83], [-0.8, 0.3, 22.2], [-1.75, 4.16, 23.36], [-4.48, 1.14, 23.45], [-3.37, 5.06, 24.62], [-5.54, 3.17, 25.13], [-12.72, 0.64, 7.42], [-10.99, 2.5, 7.14], [-12.1, 3.84, 8.43], [-14.8, 1.5, 8.58], [-13.72, 3.02, 9.69], [-15.5, 4.85, 10.03], [-12.92, 2.16, 11.92], [-11.13, 0.32, 12.26], [-12.15, 4.18, 13.38], [-14.74, 1.23, 13.51], [-13.72, 5.08, 14.63], [-15.51, 3.24, 14.96], [-12.92, 0.54, 16.88], [-11.13, 2.38, 17.22], [-12.15, 3.93, 18.34], [-14.74, 1.48, 18.47], [-13.72, 3.02, 19.59], [-15.51, 4.86, 19.92], [-12.93, 2.18, 21.83], [-11.12, 0.36, 22.12], [-12.02, 4.17, 23.25], [-14.74, 1.24, 23.46], [-13.55, 5.13, 24.46], [-15.22, 3.23, 25.22], [-4.69, 3.25, 36.06], [-2.75, 0.55, 34.13], [-4.69, 3.26, 32.19], [-2.79, 0.57, 30.14], [-4.79, 3.25, 28.37], [-2.61, 2.28, 25.39], [-8.57, 3.25, 36.06], [-6.63, 0.55, 34.13], [-8.56, 3.26, 32.19], [-6.72, 0.55, 30.16], [-8.6, 3.28, 27.82], [-6.2, 0.47, 26.11], [-12.45, 3.25, 36.06], [-10.51, 0.55, 34.13], [-12.44, 3.26, 32.19], [-10.52, 0.55, 30.05], [-12.59, 3.23, 28.1], [-11.15, 0.47, 25.93], [-0.82, 3.25, 36.06], [-14.38, 0.55, 34.13], [-0.81, 3.26, 32.19], [-14.33, 0.55, 30.3], [-0.87, 3.24, 28.54], [-15.08, 0.52, 26.62]], "relaxed_positions_A": [[-7.55, 0.64, 7.42], [-5.82, 2.5, 7.14], [-6.93, 3.84, 8.43], [-9.63, 1.5, 8.58], [-8.55, 3.02, 9.69], [-10.33, 4.85, 10.03], [-7.75, 2.16, 11.92], [-5.96, 0.32, 12.26], [-6.98, 4.18, 13.38], [-9.57, 1.23, 13.51], [-8.55, 5.08, 14.63], [-10.34, 3.24, 14.96], [-7.75, 0.54, 16.88], [-5.96, 2.38, 17.22], [-6.98, 3.93, 18.34], [-9.57, 1.48, 18.47], [-8.55, 3.02, 19.59], [-10.34, 4.86, 19.92], [-7.78, 2.18, 21.84], [-6.05, 0.3, 22.13], [-7.04, 4.18, 23.3], [-9.62, 1.28, 23.42], [-8.55, 5.19, 24.56], [-10.32, 3.19, 25.14], [-2.38, 0.64, 7.42], [-0.65, 2.5, 7.14], [-1.76, 3.84, 8.43], [-4.46, 1.5, 8.58], [-3.38, 3.02, 9.69], [-5.16, 4.85, 10.03], [-2.58, 2.16, 11.92], [-0.79, 0.32, 12.26], [-1.81, 4.18, 13.38], [-4.4, 1.23, 13.51], [-3.38, 5.08, 14.63], [-5.17, 3.24, 14.96], [-2.58, 0.54, 16.88], [-0.79, 2.38, 17.22], [-1.81, 3.93, 18.34], [-4.4, 1.48, 18.47], [-3.38, 3.02, 19.59], [-5.17, 4.86, 19.92], [-2.58, 2.1, 21.85], [-0.78, 0.23, 22.23], [-1.75, 4.06, 23.38], [-4.47, 1.11, 23.43], [-3.41, 4.98, 24.55], [-5.46, 3.22, 25.15], [-12.72, 0.64, 7.42], [-10.99, 2.5, 7.14], [-12.1, 3.84, 8.43], [-14.8, 1.5, 8.58], [-13.72, 3.02, 9.69], [-15.5, 4.85, 10.03], [-12.92, 2.16, 11.92], [-11.13, 0.32, 12.26], [-12.15, 4.18, 13.38], [-14.74, 1.23, 13.51], [-13.72, 5.08, 14.63], [-15.51, 3.24, 14.96], [-12.92, 0.54, 16.88], [-11.13, 2.38, 17.22], [-12.15, 3.93, 18.34], [-14.74, 1.48, 18.47], [-13.72, 3.02, 19.59], [-15.51, 4.86, 19.92], [-12.96, 2.18, 21.87], [-11.14, 0.34, 22.13], [-12.03, 4.16, 23.31], [-14.76, 1.24, 23.49], [-13.55, 5.16, 24.52], [-15.32, 3.29, 25.3], [-4.72, 3.27, 36.2], [-2.77, 0.57, 34.27], [-4.71, 3.28, 32.34], [-2.8, 0.62, 30.24], [-4.82, 3.3, 28.46], [-2.65, 2.05, 25.67], [-8.59, 3.27, 36.2], [-6.65, 0.57, 34.27], [-8.58, 3.28, 32.34], [-6.75, 0.57, 30.31], [-8.67, 3.28, 28.04], [-6.37, 0.54, 26.29], [-12.47, 3.27, 36.2], [-10.53, 0.57, 34.27], [-12.46, 3.28, 32.34], [-10.54, 0.56, 30.24], [-12.53, 3.24, 28.26], [-11.09, 0.48, 26.09], [-0.84, 3.27, 36.2], [-14.41, 0.57, 34.27], [-0.83, 3.28, 32.34], [-14.34, 0.57, 30.46], [-0.85, 3.3, 28.63], [-14.87, 0.59, 26.79]], "largest_force_eV_per_A": 0.041}, "notes_on_the_results": {"warnings": ["The joined cell has rearranged, moving an atom of Ca in Ca by 1.6 Å, and another search could end elsewhere."]}, "run_times": ["structure search with the learned potential PET-MAD and D3 (96 atoms): 190 s on 16 vCPUs (AMD EPYC).", "r²SCAN+rVV10 potentials and edges of a bulk crystal in our DFT code (12 atoms): 7 s on 16 vCPUs (AMD EPYC).", "HSE06 band edges of a bulk crystal in our DFT code (12 atoms): 13 s on 16 vCPUs (AMD EPYC).", "r²SCAN+rVV10 relaxation of a slab in our DFT code, 2 runs (72 to 96 atoms): 104 to 504 s each on 16 vCPUs (AMD EPYC).", "r²SCAN+rVV10 single point of a slab in our DFT code, 2 runs (72 to 96 atoms): 59 to 125 s each on 16 vCPUs (AMD EPYC, Intel Xeon).", "r²SCAN+rVV10 relaxation of a slab in our DFT code (24 atoms): 59 s on 16 vCPUs (AMD EPYC).", "r²SCAN+rVV10 single point of a slab in our DFT code (24 atoms): 47 s on 16 vCPUs (AMD EPYC)."]}